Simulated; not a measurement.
{"material": "Pnma SrZrO₃(001) on Pnma YScO₃(001)", "family": "junctions of semiconductors and insulators", "design": {"substrate": "YScO3", "film": "SrZrO3", "fit": 1}, "method": "One abrupt interface between two stoichiometric slabs in vacuum, at 0 K, with the film strained to the substrate. Indices are on the axes of each space group's standard setting. Each crystal was relaxed beforehand in r²SCAN+rVV10 in VASP. The learned potential PET-MAD ranked its faces and endings, and with D3 chose the arrangement, and but for magnetic metals and some other magnets set the film's thinning and inner displacements and each slab's far face, which DFT holds as they are. r²SCAN+rVV10 in our DFT code (PAW, 480 eV, dipole correction) relaxed up to 6 Å on each side of the interface, and the same atoms of each slab alone, for up to three pairs of endings. The values are those of the pair with the highest work of separation less the cost of its two cuts, which is the potential's less what the bare slabs gain in DFT. Band edges are those of the unstrained bulk crystals in HSE06, plus any spin–orbit shift from r²SCAN in VASP, lined up by the atoms' potentials in each slab's middle, and followed to the interface along any field there.", "check_against_measurements": {"summary": "The valence offsets were compared with published measurements on 103 pairs, whatever face was measured, and the conduction offsets on 40, many of them derived from measured gaps. They were 0.91 and 0.93 eV off (root mean square). Half of the valence offsets were within 0.38 eV, but 19 missed by over 1 eV, and the worst by 3.9 eV. Sorted afterwards, those with a face that is said to be made neutral by a partly filled plane, or with a warning of a field, did no better than predicting no change, and those with a gap of over 6 eV were about 1.2 eV off. The work and the dipole are unchecked. About a fifth of the library was added after this comparison: most of its magnets, ordered alloys and semimetals, every crystal of over 24 atoms, and those with Pr, Nd or a noble gas.", "properties": {"valence offset": {"bar": "missed, with a mean error in a change of 0.92 eV, against a bar of 0.35 and 1.76 for predicting no change", "least_change_taken_as_resolved": "0.95 eV"}, "conduction offset": {"bar": "missed, with a mean error in a change of 0.70 eV, against a bar of 0.35 and 1.42 for predicting no change", "least_change_taken_as_resolved": "0.95 eV"}}}, "warnings": ["Nothing tests how far the two crystals would react in time, or whether this interface could be grown. Other faces, endings or oxygen contents can give very different values."], "substrate": {"formula": "YScO3", "space_group": "Pnma", "lattice_lengths_A": [5.715, 7.888, 5.417], "face": "(001)", "cells_in_the_ending": 1, "outer_planes_before_relaxing": "O₂, O at 0.3 Å, Y₂Sc₂ at 1.0 Å, O at 1.7 Å", "on_the_relaxed_bare_face": "each element's outermost atom lies at a depth of 0.0 Å for O, 0.7 Å for Y and 0.8 Å for Sc", "hse06_gap_eV": 6.3, "r2scan_rvv10_gap_without_spin_orbit_coupling_eV": 5.03, "spin_orbit_coupling_included": true, "bare_ionisation_energy_eV": 6.72, "bare_electron_affinity_eV": 0.42}, "film": {"formula": "SrZrO3", "space_group": "Pnma", "lattice_lengths_A": [5.826, 8.203, 5.782], "face": "(001)", "cells_in_the_ending": 1, "outer_planes_before_relaxing": "O₂, O at 0.8 Å, Sr₂Zr₂ at 1.2 Å, O at 1.6 Å", "on_the_relaxed_bare_face": "each element's outermost atom lies at a depth of 0.0 Å for O, 0.9 Å for Sr and 0.9 Å for Zr", "note": "The lattice lengths are the unstrained crystal's, and the bare levels the strained film's.", "hse06_gap_eV": 5.3, "r2scan_rvv10_gap_without_spin_orbit_coupling_eV": 4.28, "spin_orbit_coupling_included": true, "bare_ionisation_energy_eV": 7.41, "bare_electron_affinity_eV": 2.11}, "fit": "1 cell of SrZrO₃(001) on 1 of YScO₃(001), with [100] along [100], in 45.1 Å² and 140 atoms; the film is strained by −1.9% and −3.8% in the plane and +2.2% along its normal", "values": {"valence_offset_eV": -0.59, "conduction_offset_eV": -1.59, "work_of_separation_J_per_m2": 3.13, "shortest_distance_across_A": 2.07, "interface_dipole_eV": 0.1, "alignment": "staggered (type II), with the lower conduction edge in SrZrO₃ and the higher valence edge in YScO₃"}, "standard_errors": {}, "definitions": {"valence_offset_eV": "The film's valence edge less the substrate's.", "conduction_offset_eV": "The film's conduction edge less the substrate's.", "work_of_separation_J_per_m2": "The energy to part the interface into two relaxed slabs, with the film still strained.", "shortest_distance_across_A": "The shortest distance between an atom of the substrate and one of the film.", "interface_dipole_eV": "How far joining raises the film's levels against the substrate's, from where a common vacuum level puts them."}, "search": ["the learned potential PET-MAD, with D3's dispersion, relaxed 32 placings of 2 pairs of endings, and has a work of separation of 3.24 J/m² for this one", "YScO₃ ends, before relaxing and in one cell of its face, in O₂, O at 0.3 Å, Y₂Sc₂ at 1.0 Å, O at 1.7 Å", "SrZrO₃ ends, before relaxing and in one cell of its face, in O₂, O at 0.8 Å, Sr₂Zr₂ at 1.2 Å, O at 1.6 Å"], "other_endings": ["in the same DFT with SrZrO₃ ending in O, O at 0.4 Å, O at 1.2 Å, Sr₂Zr₂ at 1.7 Å (the cut goes through a plane of O₂, and leaves it partly filled, with O), which ranks 0.76 J/m² behind: valence offset −0.23 eV, conduction offset −1.23 eV, dipole +0.46 eV and work of separation 2.57 J/m², with a bare ionisation energy of 7.41 eV for SrZrO₃ and Zr–O nearest across (its joined cell's furthest atom, of O, moved 2.63 Å; less sure, for a rearranged joined cell and a rearranged bare slab)"], "bonding": "shortest distance across 2.07 Å (O–Sc, the film's atom first); contacts within 1.17 times their covalent radii and 0.7 Å of both atoms' shortest: O–Sc 4.4 per nm² at 2.07 Å, Zr–O 4.4 per nm² at 2.10–2.11 Å, O–Y 6.7 per nm² at 2.31–2.50 Å, Sr–O 6.7 per nm² at 2.39–2.76 Å", "structure": {"cell_A": [[5.715, 0.0, 0.0], [0.0, 7.888, 0.0], [0.0, 0.0, 51.84]], "symbols": "O O O Y Sc Sc Y O O O O O O Y Sc Sc Y O O O O O O Y Sc Sc Y O O O O O O Y Sc Sc Y O O O O O O Y Sc Sc Y O O O O O O Y Sc Sc Y O O O O O O Y Sc Sc Y O O O O O O Sr Zr Zr Sr O O O O O O Sr Zr Zr Sr O O O O O O Sr Zr Zr Sr O O O O O O Sr Zr Zr Sr O O O O O O Sr Zr Zr Sr O O O O O O Sr Zr Zr Sr O O O O O O Sr Zr Zr Sr O O O", "substrate_atoms": 70, "positions_from_the_learned_potential_A": [[2.09, 3.76, 6.68], [2.09, 0.18, 6.69], [0.33, 5.92, 6.95], [3.08, 1.97, 7.42], [0.22, 7.85, 7.47], [0.22, 3.98, 7.47], [2.61, 5.92, 7.46], [5.35, 1.97, 7.72], [4.06, 4.49, 8.54], [4.07, 7.34, 8.54], [1.08, 4.36, 9.23], [1.09, 7.46, 9.23], [2.53, 1.97, 9.5], [5.36, 5.91, 10.01], [2.9, 7.87, 10.18], [2.9, 3.96, 10.18], [0.38, 1.97, 10.29], [3.2, 5.92, 10.88], [4.61, 3.38, 11.22], [4.61, 0.57, 11.22], [1.76, 3.41, 11.85], [1.76, 0.53, 11.85], [0.33, 5.92, 12.17], [3.22, 1.97, 12.77], [0.0, 0.0, 12.87], [0.0, 3.94, 12.87], [2.49, 5.92, 12.98], [5.39, 1.97, 13.58], [3.96, 4.48, 13.9], [3.96, 7.36, 13.9], [1.1, 4.48, 14.56], [1.1, 7.36, 14.56], [2.53, 1.97, 14.88], [5.35, 5.92, 15.48], [2.86, 0.0, 15.58], [2.86, 3.94, 15.58], [0.36, 1.97, 15.68], [3.18, 5.92, 16.28], [4.61, 3.41, 16.61], [4.61, 0.53, 16.61], [1.76, 3.41, 17.27], [1.76, 0.53, 17.27], [0.33, 5.92, 17.59], [3.22, 1.97, 18.19], [0.0, 0.0, 18.29], [0.0, 3.94, 18.29], [2.49, 5.92, 18.39], [5.39, 1.97, 18.99], [3.96, 4.48, 19.32], [3.96, 7.36, 19.32], [1.1, 4.49, 19.96], [1.1, 7.35, 19.96], [2.53, 1.97, 20.3], [5.35, 5.91, 20.89], [2.85, 7.88, 20.98], [2.85, 3.94, 20.98], [0.35, 1.97, 21.11], [3.18, 5.92, 21.7], [4.61, 3.44, 22.0], [4.61, 0.5, 22.0], [1.76, 3.42, 22.66], [1.76, 0.53, 22.66], [0.33, 5.91, 23.01], [3.23, 1.97, 23.57], [0.01, 0.0, 23.68], [0.01, 3.94, 23.69], [2.52, 5.91, 23.8], [5.39, 1.97, 24.22], [3.95, 4.39, 24.79], [3.96, 7.43, 24.79], [4.78, 0.04, 45.16], [4.78, 3.9, 45.15], [2.55, 5.91, 44.8], [0.17, 1.97, 44.24], [3.1, 4.01, 44.22], [3.1, 7.82, 44.22], [0.13, 5.91, 44.31], [2.65, 1.97, 44.28], [1.3, 7.69, 42.88], [1.29, 4.14, 42.89], [4.04, 7.54, 42.5], [4.03, 4.27, 42.49], [5.47, 1.97, 41.79], [2.69, 5.91, 41.24], [0.02, 3.93, 41.27], [0.02, 0.0, 41.28], [2.97, 1.97, 41.28], [0.09, 5.91, 40.78], [1.59, 0.34, 39.95], [1.59, 3.59, 39.95], [4.45, 0.34, 39.62], [4.44, 3.59, 39.62], [2.94, 5.91, 38.82], [0.13, 1.97, 38.33], [2.85, 3.94, 38.31], [2.85, 7.88, 38.31], [5.56, 5.91, 38.28], [2.74, 1.96, 37.8], [1.25, 7.54, 37.0], [1.25, 4.28, 37.0], [4.1, 7.54, 36.66], [4.1, 4.28, 36.66], [5.6, 1.96, 35.86], [2.7, 5.91, 35.38], [5.7, 3.94, 35.35], [5.7, 7.88, 35.35], [2.99, 1.97, 35.33], [0.09, 5.91, 34.84], [1.59, 0.34, 34.04], [1.59, 3.59, 34.04], [4.45, 0.34, 33.71], [4.44, 3.59, 33.71], [2.94, 5.91, 32.91], [0.13, 1.97, 32.42], [2.85, 3.94, 32.4], [2.85, 7.88, 32.4], [5.56, 5.91, 32.37], [2.74, 1.96, 31.89], [1.25, 7.54, 31.09], [1.25, 4.28, 31.09], [4.11, 7.53, 30.76], [4.11, 4.29, 30.76], [5.58, 1.97, 29.98], [2.69, 5.91, 29.5], [5.7, 3.93, 29.45], [5.7, 7.89, 29.45], [2.99, 1.96, 29.44], [0.11, 5.91, 28.95], [1.57, 0.38, 28.14], [1.57, 3.55, 28.15], [4.42, 0.35, 27.81], [4.42, 3.58, 27.82], [2.97, 5.91, 27.06], [0.13, 1.97, 26.56], [2.81, 3.94, 26.5], [2.81, 7.88, 26.5], [5.47, 5.91, 26.51], [2.73, 1.97, 25.82], [1.21, 7.42, 25.3], [1.21, 4.4, 25.31]], "relaxed_positions_A": [[2.09, 3.76, 6.68], [2.09, 0.18, 6.69], [0.33, 5.92, 6.95], [3.08, 1.97, 7.42], [0.22, 7.85, 7.47], [0.22, 3.98, 7.47], [2.61, 5.92, 7.46], [5.35, 1.97, 7.72], [4.06, 4.49, 8.54], [4.07, 7.34, 8.54], [1.08, 4.36, 9.23], [1.09, 7.46, 9.23], [2.53, 1.97, 9.5], [5.36, 5.91, 10.01], [2.9, 7.87, 10.18], [2.9, 3.96, 10.18], [0.38, 1.97, 10.29], [3.2, 5.92, 10.88], [4.61, 3.38, 11.22], [4.61, 0.57, 11.22], [1.76, 3.41, 11.85], [1.76, 0.53, 11.85], [0.33, 5.92, 12.17], [3.22, 1.97, 12.77], [0.0, 0.0, 12.87], [0.0, 3.94, 12.87], [2.49, 5.92, 12.98], [5.39, 1.97, 13.58], [3.96, 4.48, 13.9], [3.96, 7.36, 13.9], [1.1, 4.48, 14.56], [1.1, 7.36, 14.56], [2.53, 1.97, 14.88], [5.35, 5.92, 15.48], [2.86, 0.0, 15.58], [2.86, 3.94, 15.58], [0.36, 1.97, 15.68], [3.18, 5.92, 16.28], [4.61, 3.41, 16.61], [4.61, 0.53, 16.61], [1.76, 3.41, 17.27], [1.76, 0.53, 17.27], [0.33, 5.92, 17.59], [3.22, 1.97, 18.19], [0.0, 0.0, 18.29], [0.0, 3.94, 18.29], [2.49, 5.92, 18.39], [5.39, 1.97, 18.99], [3.96, 4.48, 19.32], [3.96, 7.36, 19.32], [1.1, 4.48, 19.96], [1.1, 7.35, 19.96], [2.53, 1.97, 20.3], [5.34, 5.92, 20.89], [2.85, 7.88, 20.98], [2.85, 3.95, 20.98], [0.36, 1.97, 21.12], [3.18, 5.92, 21.7], [4.61, 3.44, 22.0], [4.61, 0.5, 22.0], [1.76, 3.42, 22.66], [1.76, 0.53, 22.66], [0.33, 5.91, 23.01], [3.23, 1.97, 23.57], [0.01, -0.0, 23.69], [0.01, 3.94, 23.69], [2.51, 5.91, 23.81], [5.4, 1.97, 24.22], [3.95, 4.39, 24.79], [3.95, 7.43, 24.79], [4.78, 0.04, 45.17], [4.78, 3.9, 45.17], [2.54, 5.91, 44.81], [0.16, 1.97, 44.25], [3.09, 4.01, 44.24], [3.09, 7.82, 44.24], [0.13, 5.92, 44.32], [2.64, 1.97, 44.29], [1.29, 7.69, 42.9], [1.29, 4.14, 42.9], [4.03, 7.54, 42.51], [4.03, 4.27, 42.5], [5.47, 1.97, 41.8], [2.69, 5.91, 41.25], [0.02, 3.93, 41.29], [0.02, 0.01, 41.29], [2.96, 1.97, 41.3], [0.09, 5.91, 40.8], [1.59, 0.34, 39.97], [1.59, 3.6, 39.97], [4.44, 0.34, 39.63], [4.44, 3.6, 39.63], [2.94, 5.91, 38.83], [0.13, 1.97, 38.35], [2.84, 3.94, 38.32], [2.84, 7.88, 38.32], [5.56, 5.91, 38.29], [2.74, 1.97, 37.81], [1.24, 7.54, 37.01], [1.24, 4.28, 37.01], [4.1, 7.54, 36.68], [4.1, 4.28, 36.68], [5.6, 1.97, 35.88], [2.7, 5.91, 35.39], [5.7, 3.94, 35.37], [5.7, 7.88, 35.37], [2.99, 1.97, 35.34], [0.09, 5.91, 34.86], [1.59, 0.34, 34.06], [1.59, 3.6, 34.06], [4.44, 0.34, 33.72], [4.44, 3.6, 33.72], [2.94, 5.91, 32.92], [0.13, 1.97, 32.44], [2.84, 3.94, 32.41], [2.84, 7.88, 32.41], [5.56, 5.91, 32.39], [2.74, 1.97, 31.9], [1.24, 7.54, 31.1], [1.24, 4.28, 31.1], [4.1, 7.53, 30.77], [4.1, 4.29, 30.77], [5.59, 1.97, 29.99], [2.7, 5.91, 29.5], [5.7, 3.93, 29.46], [5.7, 7.89, 29.46], [2.99, 1.97, 29.46], [0.1, 5.91, 28.96], [1.58, 0.38, 28.15], [1.58, 3.55, 28.15], [4.42, 0.35, 27.82], [4.42, 3.58, 27.82], [2.96, 5.91, 27.06], [0.13, 1.97, 26.57], [2.81, 3.94, 26.5], [2.81, 7.88, 26.5], [5.47, 5.91, 26.52], [2.74, 1.97, 25.82], [1.2, 7.42, 25.31], [1.2, 4.4, 25.31]], "largest_force_eV_per_A": 0.05}, "notes_on_the_results": {"warnings": ["In the slab of SrZrO₃, the elements' potentials have shifted from the bulk's by amounts that differ by 0.28 eV, and their mean places its edges."]}, "run_times": ["structure search with the learned potential PET-MAD and D3 (140 atoms): 429 s on 16 vCPUs (AMD EPYC).", "r²SCAN+rVV10 potentials and edges of a bulk crystal in our DFT code, 2 runs (20 atoms): 7 to 13 s each on 16 vCPUs (AMD EPYC).", "HSE06 band edges of a bulk crystal in our DFT code, 2 runs (20 atoms): 8 to 14 s each on 60 vCPUs (AMD EPYC).", "r²SCAN+rVV10 relaxation of a slab in our DFT code, 5 runs (70 to 140 atoms): 38 to 417 s each on 16 vCPUs (AMD EPYC, Intel Xeon).", "r²SCAN+rVV10 single point of a slab in our DFT code, 5 runs (70 to 140 atoms): 37 to 217 s each on 16 vCPUs (AMD EPYC, Intel Xeon)."]}